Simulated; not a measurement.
{"series": "Pairs of a vacancy of O with a defect on a site of Ge in quartz-type GeO2, at the charge +1", "what_changes": "the partner", "about": "These values are gathered from the members' own records, and the series may have further members that aren't given here. A pair of members is compared in the methods that have both. The methods disagree on it if two put it in opposite orders, each by more than any stated margin, and it's otherwise too close to tell if one is within that margin. Signs are counted likewise. A percentage is null where the mean size is within the margin. Agreement between methods doesn't show that they're right.", "quantities": [{"quantity": "the relaxation volume with the Fermi level tied to the conduction band's edge, in Å³", "methods_and_checks": ["Plane-wave PAW DFT, from supercells' stresses, with each method on its own lattice. Against measurements, and as a share of their mean size, HSE06 missed the volumes of 12 dopants in Si, Ge, GaAs and diamond by 20% on average, the pressure shifts of 16 levels in Si, Ge, GaAs and InP by 19%, and the traceless dipoles of 6 defects in Si and diamond by 26%, with every clear sign right. Most of those levels' shifts are largely the band's own. No other host was checked, and so no oxide or nitride."], "members": [{"member": "Al on a site of Ge", "HSE06": -3.5, "DD-r²SCAN": -4.3, "r²SCAN": -1.6}, {"member": "Y on a site of Ge", "HSE06": 13.1, "DD-r²SCAN": 7.3, "r²SCAN": 3.7}, {"member": "a vacancy of Ge", "HSE06": -10.1, "DD-r²SCAN": -11.3, "HSEsol": -12.4}], "agreement": {"margin": 0.7, "all methods": {"on_each_member's_sign": {"agree": 3, "disagree": 0}, "on_each_pair's_order": {"agree": 3, "disagree": 0}}, "DD-r²SCAN against HSE06": {"on_each_member's_sign": {"agree": 3, "disagree": 0}, "on_each_pair's_order": {"agree": 3, "disagree": 0}, "mean_difference": -2.6, "mean_absolute_difference_as_percent_of_the_mean_size": 29.2, "mean_absolute_difference_in_changes_between_members_as_percent_of_their_mean_size": 21.6}, "r²SCAN against HSE06": {"on_each_member's_sign": {"agree": 2, "disagree": 0}, "on_each_pair's_order": {"agree": 1, "disagree": 0}, "mean_difference": -3.75, "mean_absolute_difference_as_percent_of_the_mean_size": 68.1, "mean_absolute_difference_in_changes_between_members_as_percent_of_their_mean_size": 68.1}}}]}